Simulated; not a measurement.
{"material": "R-3c Al₂O₃(0001) on Fm-3m PbTe(111)", "family": "junctions of semiconductors and insulators", "design": {"substrate": "PbTe", "film": "Al2O3", "fit": 1}, "method": "One abrupt interface between two stoichiometric slabs in vacuum, at 0 K, with the film strained to the substrate. Indices are on the axes of each space group's standard setting. Each crystal was relaxed beforehand in r²SCAN+rVV10 in VASP. The learned potential PET-MAD ranked its faces and endings, and with D3 chose the arrangement, and but for magnetic metals and some other magnets set the film's thinning and inner displacements and each slab's far face, which DFT holds as they are. r²SCAN+rVV10 in our DFT code (PAW, 480 eV, dipole correction) relaxed up to 6 Å on each side of the interface, and the same atoms of each slab alone, for up to three pairs of endings. The values are those of the pair with the highest work of separation less the cost of its two cuts, which is the potential's less what the bare slabs gain in DFT. Band edges are those of the unstrained bulk crystals in HSE06, plus any spin–orbit shift, lined up by the atoms' potentials in each slab's middle, and followed to the interface along any field there. The spin–orbit shifts of PbTe are HSE06's own, on that build. They're how far the whole zone's edges move, against the mean potential, when the coupling is turned on.", "check_against_measurements": {"summary": "The valence offsets were compared with published measurements on 103 pairs, whatever face was measured, and the conduction offsets on 40, many of them derived from measured gaps. They were 0.91 and 0.93 eV off (root mean square). Half of the valence offsets were within 0.38 eV, but 19 missed by over 1 eV, and the worst by 3.9 eV. Sorted afterwards, those with a face that is said to be made neutral by a partly filled plane, or with a warning of a field, did no better than predicting no change, and those with a gap of over 6 eV were about 1.2 eV off. The work and the dipole are unchecked. About a fifth of the library was added after this comparison: most of its magnets, ordered alloys and semimetals, every crystal of over 24 atoms, and those with Pr, Nd or a noble gas.", "properties": {"valence offset": {"bar": "missed, with a mean error in a change of 0.92 eV, against a bar of 0.35 and 1.76 for predicting no change", "least_change_taken_as_resolved": "0.95 eV"}, "conduction offset": {"bar": "missed, with a mean error in a change of 0.70 eV, against a bar of 0.35 and 1.42 for predicting no change", "least_change_taken_as_resolved": "0.95 eV"}}}, "known_limit": "Our DFT code often warns that a k-mesh, which is shifted off Γ, lacks the crystal's symmetry. For 107 bulk crystals with that warning, the HSE06 gaps were within 0.1 eV of VASP's. Its effect on the slabs is untested.", "warnings": ["Nothing tests how far the two crystals would react in time, or whether this interface could be grown. Other faces, endings or oxygen contents can give very different values."], "caution": "Some of these results are doubtful; see the notes after them.", "substrate": {"formula": "PbTe", "space_group": "Fm-3m", "lattice_lengths_A": [6.508, 6.508, 6.508], "face": "(111)", "cells_in_the_ending": 2, "outer_planes_before_relaxing": "Pb, Te₂ at 1.9 Å", "on_the_relaxed_bare_face": "each element's outermost atom lies at a depth of 0.0 Å for Pb and 1.4 Å for Te", "hse06_gap_eV": 0.2, "r2scan_rvv10_gap_without_spin_orbit_coupling_eV": 1.03, "spin_orbit_coupling_included": true, "bare_ionisation_energy_eV": 4.29, "bare_electron_affinity_eV": 4.09}, "film": {"formula": "Al2O3", "space_group": "R-3c", "lattice_lengths_A": [4.749, 4.749, 12.952], "face": "(0001)", "cells_in_the_ending": 1, "outer_planes_before_relaxing": "Al, O₃ at 0.8 Å, Al at 1.7 Å, Al at 2.2 Å", "on_the_relaxed_bare_face": "each element's outermost atom lies at a depth of 0.0 Å for Al and 0.2 Å for O", "note": "The lattice lengths are the unstrained crystal's, and the bare levels the strained film's.", "hse06_gap_eV": 8.2, "r2scan_rvv10_gap_without_spin_orbit_coupling_eV": 7.18, "spin_orbit_coupling_included": false, "bare_ionisation_energy_eV": 6.88, "bare_electron_affinity_eV": -1.31}, "fit": "2 cells of Al₂O₃(0001) on 2 of PbTe(111), with [1-210] along [10-1], in 36.7 Å² and 104 atoms; the film is strained by −3.1% and −3.1% in the plane and +1.6% along its normal", "values": {"valence_offset_eV": -2.35, "conduction_offset_eV": 5.65, "work_of_separation_J_per_m2": 1.03, "shortest_distance_across_A": 2.44, "interface_dipole_eV": 0.25, "alignment": "straddling (type I), with the lower conduction edge in PbTe and the higher valence edge in PbTe"}, "standard_errors": {}, "definitions": {"valence_offset_eV": "The film's valence edge less the substrate's.", "conduction_offset_eV": "The film's conduction edge less the substrate's.", "work_of_separation_J_per_m2": "The energy to part the interface into two relaxed slabs, with the film still strained.", "shortest_distance_across_A": "The shortest distance between an atom of the substrate and one of the film.", "interface_dipole_eV": "How far joining raises the film's levels against the substrate's, from where a common vacuum level puts them."}, "search": ["the learned potential PET-MAD, with D3's dispersion, relaxed 32 placings, and has a work of separation of 1.01 J/m² for this one", "PbTe(111) is made neutral by a partly filled outer plane, and ends, before relaxing and in 2 cells of its face, in Pb, Te₂ at 1.9 Å", "Al₂O₃ ends, before relaxing and in one cell of its face, in Al, O₃ at 0.8 Å, Al at 1.7 Å, Al at 2.2 Å"], "other_endings": [], "bonding": "shortest distance across 2.44 Å (O–Pb, the film's atom first); contacts within 1.17 times their covalent radii and 0.7 Å of both atoms' shortest: O–Pb 5.5 per nm² at 2.44–2.47 Å, Al–Te 5.5 per nm² at 2.76–2.80 Å, Al–Pb 2.7 per nm² at 3.10 Å", "structure": {"cell_A": [[4.602, 0.0, 0.0], [0.0, 7.97, 0.0], [0.0, 0.0, 53.76]], "symbols": "Pb Te Te Pb Pb Te Te Pb Pb Te Te Pb Pb Te Te Pb Pb Te Te Pb Pb Te Te Pb Al O O O Al Al O O O Al Al O O O Al Al O O O Al Al O O O Al Al O O O Al Al O O O Al Al O O O Al Al O O O Al Al O O O Al Al O O O Al Al O O O Al Al O O O Al Al O O O Al Al O O O Al Al O O O Al", "substrate_atoms": 24, "positions_from_the_learned_potential_A": [[0.01, 0.08, 7.25], [2.31, 6.65, 8.72], [4.6, 2.64, 8.73], [2.3, 1.4, 10.48], [0.01, 5.35, 10.81], [0.0, 0.0, 12.54], [2.3, 3.99, 12.54], [0.0, 2.66, 14.42], [2.3, 6.64, 14.42], [2.3, 1.33, 16.3], [4.6, 5.31, 16.3], [2.3, 3.99, 18.18], [0.0, 0.0, 18.18], [0.0, 2.66, 20.06], [2.3, 6.64, 20.06], [0.0, 5.31, 21.94], [2.3, 1.33, 21.94], [2.3, 3.95, 23.82], [4.6, 0.05, 23.84], [2.3, 6.63, 25.56], [4.6, 2.57, 25.85], [4.6, 5.6, 27.58], [2.29, 1.14, 27.56], [2.3, 3.94, 28.84], [4.57, 5.35, 46.51], [0.76, 3.9, 46.25], [0.82, 6.75, 46.25], [2.92, 5.38, 46.25], [2.27, 4.02, 45.32], [2.27, 6.67, 45.08], [1.54, 2.77, 44.06], [3.71, 4.01, 44.06], [1.55, 5.27, 44.06], [4.57, 5.35, 43.17], [2.27, 4.02, 42.74], [0.68, 6.58, 41.86], [3.15, 5.35, 41.86], [0.68, 4.12, 41.86], [2.27, 6.67, 40.98], [4.57, 5.35, 40.54], [1.56, 5.44, 39.66], [3.69, 6.67, 39.66], [3.86, 3.92, 39.66], [2.27, 4.02, 38.79], [4.57, 2.69, 38.34], [2.98, 5.25, 37.47], [0.85, 4.02, 37.47], [2.98, 2.79, 37.47], [4.57, 5.35, 36.59], [2.27, 4.02, 36.15], [3.86, 4.12, 35.28], [1.39, 5.34, 35.27], [3.86, 6.58, 35.27], [2.27, 6.68, 34.4], [4.57, 5.34, 33.95], [0.69, 3.92, 33.05], [0.83, 6.68, 33.08], [2.97, 5.42, 33.09], [2.28, 4.01, 32.11], [4.59, 2.69, 31.78], [1.55, 2.73, 30.85], [3.77, 4.02, 30.84], [1.6, 5.27, 30.89], [4.59, 5.48, 30.36], [2.27, 1.36, 46.51], [3.06, 7.89, 46.25], [3.12, 2.77, 46.25], [0.62, 1.4, 46.25], [4.57, 0.03, 45.32], [4.57, 2.69, 45.08], [3.85, 6.76, 44.06], [1.41, 0.03, 44.06], [3.85, 1.28, 44.06], [2.27, 1.36, 43.17], [4.57, 0.03, 42.74], [2.98, 2.59, 41.86], [0.85, 1.36, 41.86], [2.98, 0.13, 41.86], [4.57, 2.69, 40.98], [2.27, 1.36, 40.54], [3.86, 1.46, 39.66], [1.39, 2.69, 39.66], [1.56, 7.9, 39.66], [4.57, 0.03, 38.79], [2.27, 6.67, 38.34], [0.68, 1.26, 37.47], [3.15, 0.03, 37.47], [0.68, 6.77, 37.47], [2.27, 1.36, 36.59], [4.57, 0.03, 36.15], [1.56, 0.13, 35.28], [3.69, 1.36, 35.27], [1.56, 2.59, 35.27], [4.57, 2.68, 34.38], [2.27, 1.36, 33.94], [2.99, 7.91, 33.1], [3.15, 2.71, 33.07], [0.68, 1.45, 33.07], [4.55, 0.05, 32.06], [2.25, 6.67, 31.85], [3.74, 6.81, 30.92], [1.38, 7.89, 30.91], [3.88, 1.34, 30.89], [2.28, 1.22, 30.33]], "relaxed_positions_A": [[0.01, 0.08, 7.25], [2.31, 6.65, 8.72], [4.6, 2.64, 8.73], [2.3, 1.4, 10.48], [0.01, 5.35, 10.81], [0.0, 0.0, 12.54], [2.3, 3.99, 12.54], [0.0, 2.66, 14.42], [2.3, 6.64, 14.42], [2.3, 1.33, 16.3], [4.6, 5.31, 16.3], [2.3, 3.99, 18.18], [0.0, 0.0, 18.18], [0.0, 2.66, 20.06], [2.3, 6.64, 20.06], [0.0, 5.31, 21.94], [2.3, 1.33, 21.94], [2.3, 3.96, 23.82], [4.6, 0.05, 23.8], [2.3, 6.63, 25.55], [4.6, 2.58, 25.84], [4.6, 5.61, 27.56], [2.3, 1.13, 27.56], [2.3, 3.94, 28.85], [4.57, 5.35, 46.5], [0.76, 3.9, 46.24], [0.83, 6.75, 46.24], [2.92, 5.38, 46.24], [2.27, 4.02, 45.3], [2.27, 6.67, 45.06], [1.55, 2.77, 44.05], [3.71, 4.01, 44.05], [1.56, 5.27, 44.05], [4.57, 5.35, 43.15], [2.27, 4.02, 42.72], [0.68, 6.58, 41.84], [3.15, 5.35, 41.84], [0.68, 4.12, 41.85], [2.27, 6.67, 40.97], [4.57, 5.35, 40.53], [1.56, 5.44, 39.65], [3.69, 6.67, 39.65], [3.86, 3.92, 39.65], [2.27, 4.02, 38.78], [4.57, 2.69, 38.33], [2.98, 5.25, 37.46], [0.85, 4.02, 37.46], [2.98, 2.79, 37.46], [4.57, 5.35, 36.58], [2.27, 4.02, 36.14], [3.86, 4.11, 35.26], [1.39, 5.34, 35.26], [3.86, 6.58, 35.26], [2.27, 6.68, 34.4], [4.57, 5.34, 33.95], [0.7, 3.92, 33.03], [0.83, 6.67, 33.07], [2.98, 5.42, 33.07], [2.29, 4.01, 32.1], [4.59, 2.69, 31.77], [1.55, 2.73, 30.83], [3.77, 4.02, 30.82], [1.6, 5.27, 30.87], [4.59, 5.49, 30.36], [2.27, 1.36, 46.5], [3.06, 7.89, 46.24], [3.13, 2.77, 46.24], [0.62, 1.4, 46.24], [4.57, 0.03, 45.3], [4.57, 2.69, 45.06], [3.85, 6.76, 44.05], [1.41, 0.03, 44.05], [3.86, 1.28, 44.05], [2.27, 1.36, 43.15], [4.57, 0.03, 42.72], [2.98, 2.59, 41.84], [0.85, 1.36, 41.84], [2.98, 0.13, 41.85], [4.57, 2.69, 40.97], [2.27, 1.36, 40.53], [3.86, 1.46, 39.65], [1.39, 2.69, 39.65], [1.56, 7.9, 39.65], [4.57, 0.03, 38.78], [2.27, 6.67, 38.33], [0.68, 1.26, 37.46], [3.15, 0.03, 37.46], [0.68, 6.77, 37.46], [2.27, 1.36, 36.58], [4.57, 0.03, 36.14], [1.56, 0.13, 35.26], [3.69, 1.36, 35.26], [1.56, 2.59, 35.26], [4.57, 2.68, 34.38], [2.27, 1.36, 33.94], [2.99, 7.91, 33.08], [3.15, 2.7, 33.05], [0.68, 1.45, 33.05], [4.55, 0.05, 32.05], [2.25, 6.67, 31.84], [3.74, 6.81, 30.9], [1.38, 7.89, 30.89], [3.89, 1.34, 30.87], [2.28, 1.21, 30.32]], "largest_force_eV_per_A": 0.021}, "notes_on_the_results": {"warnings": ["PbTe's bare levels, and so the dipole, are those of its partly filled plane, and may be far from a real surface's. So may the line-up, where the crystals hardly bond.", "Spin–orbit coupling may close or invert PbTe's gap, so its edges may be out by a few tenths of an eV.", "The comparison with measurements had no search of the whole zone, and took every spin–orbit shift from r²SCAN, so it doesn't test how the edges of PbTe are found here."]}, "run_times": ["structure search with the learned potential PET-MAD and D3 (104 atoms): 265 s on 16 vCPUs (AMD EPYC).", "r²SCAN+rVV10 potentials and edges of a bulk crystal in our DFT code, 2 runs (2 to 10 atoms): 8 s each on 16 vCPUs (AMD EPYC, Intel Xeon).", "HSE06 band edges of a bulk crystal in our DFT code, 2 runs (2 to 10 atoms): 7 to 20 s each on 16 vCPUs (AMD EPYC, Intel Xeon).", "r²SCAN+rVV10 relaxation of a slab in our DFT code, 3 runs (24 to 104 atoms): 28 to 346 s each on 16 vCPUs (AMD EPYC).", "r²SCAN+rVV10 single point of a slab in our DFT code, 3 runs (24 to 104 atoms): 24 to 181 s each on 16 vCPUs (AMD EPYC).", "HSE06 band edges of PbTe, at listed points and over the zone, in our DFT code (2 atoms): 8 s on 16 vCPUs (AMD EPYC).", "HSE06 band edges of PbTe over the zone, without and with spin–orbit coupling, each started from r²SCAN, in our DFT code (2 atoms): 23 s on 16 vCPUs (Intel Xeon).", "HSE06 band edges of Al₂O₃, at listed points and over the zone, in our DFT code (10 atoms): 9 s on 16 vCPUs (AMD EPYC)."]}